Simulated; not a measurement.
{"formula": "KAuCO3", "space_group": "Ibca", "property": "effective masses", "method": {"name": "r²SCAN without spin–orbit coupling or phonons, as the bare bands' conductivity masses, averaged over each edge's carriers at 300 K", "program": "The DFT code and BoltzTraP2 26.3.1", "known_error": "In our tests against HSE06 with spin–orbit coupling, r²SCAN's mean masses were 8% off for the electrons of 12 semiconductors and 13% off for the holes of nine, which were mostly too light."}, "notes": ["A carrier's mass is the harmonic mean over directions.", "The distance to the next band is the least at one k-point, among the states within 0.1 eV of the edge.", "Spin–orbit coupling on its heavy atoms can change the masses markedly.", "Coordinates of k are in the reciprocal axes of the conventional cell.", "The remaining notes are on the crystal's structure and ground state.", "In our tests on compounds of Rh, Ir, Pd, Pt or Au with oxygen or a halogen, the gap in r²SCAN was typically 30 to 50% narrower than HSE06's, which may itself be too wide."], "structure": {"cell": {"a": 5.695, "b": 5.96, "c": 20.456}, "sites": [["K", "8e", 0, 0.25, 0.1801], ["Au", "8d", 0.25, 0.1434, 0], ["C", "8e", 0, 0.25, 0.3731], ["O", "8e", 0, 0.25, 0.3109], ["O", "16f", 0.1529, 0.1258, 0.9029]], "relaxed_in": "r²SCAN", "starting_structure": "a guess, made by putting other elements into another crystal's structure, and relaxing or resizing it with learned potentials"}, "values": {"electron_mass_mₑ": 1.9, "electron_masses_by_direction_mₑ": {"along c": 1.1, "along b": 2.2, "along a": 4.9}, "electron_density_of_states_mass_mₑ": 1.9, "effective_density_of_conduction_states_at_300_K_per_cm3": 6.8e+19, "conduction_bottom_at": "Γ", "distance_to_the_next_conduction_band_eV": 0.17, "hole_mass_mₑ": 1.2, "hole_masses_by_direction_mₑ": {"along b": 0.46, "along a": 3.8, "along c": 29}, "hole_density_of_states_mass_mₑ": 4.0, "effective_density_of_valence_states_at_300_K_per_cm3": 2e+20, "valence_top_at": "near k = (0.4, 0, 0)", "distance_to_the_next_valence_band_eV": 0.0}, "ground_state": {"method": "r²SCAN", "program": "dft", "energy_above_hull_meV_per_atom": 0, "magnetic_order": "none"}, "run_times": {"this_property": ["r²SCAN single point with band energies, 6 runs (24 atoms, 32 k-points): from 17 s (bands at 250 k-points) to 53 s (bands at 320 k-points) on 16 vCPUs, summing to 3.1 min.", "r²SCAN single point with band energies (24 atoms, 32 k-points, bands at 1 k-point): 19 s on 4 vCPUs (Intel Xeon).", "BoltzTraP2, band interpolation and Boltzmann transport (24 atoms, 7 bands, 720 irreducible k-points): 26 s on 4 vCPUs (AMD EPYC).", "Together these used 53 vCPU-minutes."]}}